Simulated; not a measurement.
{"title": "Ordered monolayers of R–NH₂ (R = octadecyl) on bare wurtzite ZnO(10-10)", "method": "Plane-wave PAW DFT in VASP 6.6.1, at 0 K with no vibrations. rev-vdW-DF2 relaxed the structures, and r²SCAN+rVV10, optB88-vdW and BEEF-vdW are single points on those. The three vdW-DFs use VASP's recommended PAW datasets at 500 eV, and r²SCAN+rVV10 harder ones at 600 eV. The single points have real-space projectors, a dipole correction and on a metal a finer mesh of k-points than the relaxations. Smearing is Gaussian, of 0.15 eV on a metal and otherwise 0.03, and energies are extrapolated to none. At each density, rigid molecules with extended chains were packed from random starts, the learned potential PET-MAD-S with D3 relaxed and varied the best of those, and DFT relaxed the lowest few. The free molecule is the lowest of up to four conformers, with its chain extended. A second search on the potential began from the lowest arrangements of the heads and their protons that it had found with ethyl tails.", "known_errors": "This kind of calculation missed our marks against measured monolayers, each of which was compared at its measured density, or else at the one with the lowest energy per molecule. For 33 layers the change of work function was off by 0.5 to 0.6 eV (69 to 87%, by the functional), mostly too negative, which is about as poor as guessing one value. Only 8 of those were measured from a clean face, and there rev-vdW-DF2 was off by 0.4 eV (56%). The tilts of 22 were off by 23° (109%), mostly too large. The thicknesses of 13 were off by 18%, and the densities of 18 by 19%, both mostly too small. The energies are unchecked. A second, harder search of 55 random layers found a packing over 0.1 eV lower for 3 of them, by up to 0.3 eV (16%). It moved their changes of work function, which depend strongly on the packing, by about 0.14 eV (12%) on average, and by up to 1.6 eV. Finer k-points moved 16 layers' energies by at most 0.02 eV (0.3% on average). The layer is a perfect crystal with at most three molecules in its cell, on a flat face. So small a cell can space the heads unevenly, which overstates a layer's crowding. A real layer has disordered chains, domains and pinholes, and may rebuild the face, as thiolates do on Cu, Ag and Au by binding adatoms. The search started from the stated form of the head, with acidic protons free to move, so another form may be lower. No barrier to forming the layer, or to its falling apart, was calculated. The energies leave out the entropy that a gas loses on binding, and any solvent, so they don't by themselves say which density forms. ", "face": {"name": "bare wurtzite ZnO(10-10)", "made": "The slab was cut from the bulk crystal, with 4 bilayers, of which the lowest 2 are held. Its back is bare and relaxed. It keeps the lattice constants of r²SCAN+rVV10, and was relaxed again in each layer's own cell."}, "molecule": {"formula": "C₁₈H₃₉N", "smiles": "NCCCCCCCCCCCCCCCCCC", "R": "octadecyl"}, "equation": "R–NH₂ → RNH₂*", "notation": "* marks what is on the face, and a negative energy is downhill from the clean face and the gas. A tilt is from the face's normal, and the thickness runs from the clean face's highest atom to each molecule's highest, both other than H, and is averaged over the cell's molecules. The change of work function is that of the vacuum level over the face, against that under the slab. It leaves out band bending.", "layers": [{"molecules_per_nm²": 4.47, "area_per_molecule_Å²": 22.3, "molecules_in_the_cell": 3, "k_points": "2×3", "energy_of_the_equation_per_molecule_eV": {"rev-vdW-DF2": -2.73, "r²SCAN+rVV10": -2.89, "optB88-vdW": -3.43, "BEEF-vdW": -2.08}, "energy_per_area_in_rev-vdW-DF2_eV_per_nm²": -12.2, "change_of_work_function_eV": {"rev-vdW-DF2": -2.58, "r²SCAN+rVV10": -2.57, "optB88-vdW": -2.6, "BEEF-vdW": -2.55}, "tilt_of_each_tail_degrees": [40, 40, 40], "thickness_Å": 19.1, "gauche_bonds_within_the_cell's_tails": 0, "each_molecule's_bonds_to_the_face_Å": ["N–Zn 2.14", "N–Zn 2.06", "N–Zn 2.13"], "packings_relaxed_with_the_potential": 234, "DFT's_other_packings_above_it_eV_per_molecule": [0.01, 0.07]}, {"molecules_per_nm²": 3.98, "area_per_molecule_Å²": 25.1, "molecules_in_the_cell": 2, "k_points": "2×3", "energy_of_the_equation_per_molecule_eV": {"rev-vdW-DF2": -2.83, "r²SCAN+rVV10": -2.97, "optB88-vdW": -3.51, "BEEF-vdW": -2.21}, "energy_per_area_in_rev-vdW-DF2_eV_per_nm²": -11.2, "change_of_work_function_eV": {"rev-vdW-DF2": -2.45, "r²SCAN+rVV10": -2.44, "optB88-vdW": -2.46, "BEEF-vdW": -2.42}, "tilt_of_each_tail_degrees": [47, 47], "thickness_Å": 17.2, "gauche_bonds_within_the_cell's_tails": 0, "each_molecule's_bonds_to_the_face_Å": ["N–Zn 2.09", "N–Zn 2.08"], "packings_relaxed_with_the_potential": 236, "DFT's_other_packings_above_it_eV_per_molecule": [0.05, 0.05]}, {"molecules_per_nm²": 2.98, "area_per_molecule_Å²": 33.5, "molecules_in_the_cell": 1, "k_points": "3×3", "energy_of_the_equation_per_molecule_eV": {"rev-vdW-DF2": -2.9, "r²SCAN+rVV10": -3.05, "optB88-vdW": -3.58, "BEEF-vdW": -2.24}, "energy_per_area_in_rev-vdW-DF2_eV_per_nm²": -8.6, "change_of_work_function_eV": {"rev-vdW-DF2": -2.04, "r²SCAN+rVV10": -2.03, "optB88-vdW": -2.05, "BEEF-vdW": -2.02}, "tilt_of_each_tail_degrees": [59], "thickness_Å": 13.2, "gauche_bonds_within_the_cell's_tails": 0, "each_molecule's_bonds_to_the_face_Å": ["N–Zn 2.06"], "packings_relaxed_with_the_potential": 240, "DFT's_other_packings_above_it_eV_per_molecule": [0.06, 0.11]}], "between_the_densities": {"molecules_per_nm²_with_the_lowest_energy_per_molecule": {"rev-vdW-DF2": 2.98, "r²SCAN+rVV10": 2.98, "optB88-vdW": 2.98, "BEEF-vdW": 2.98}, "one_density_is_within_0.05_eV_of_the_lowest_in_every_method": true, "energy_of_each_added_molecule_eV": {"from 2.98 to 3.98 per nm²": {"rev-vdW-DF2": -2.6, "r²SCAN+rVV10": -2.7, "optB88-vdW": -3.3, "BEEF-vdW": -2.1}, "from 3.98 to 4.47 per nm²": {"rev-vdW-DF2": -2.0, "r²SCAN+rVV10": -2.3, "optB88-vdW": -2.7, "BEEF-vdW": -1.1}}, "note": "An added molecule's energy is a small difference between two layers, which magnifies their errors several times."}, "structure_of_one_layer": {"molecules_per_nm²": 4.47, "cell_Å": [[12.903, 0.0, 0.0], [0.0, 5.196, 0.0], [0.0, 0.0, 54.0]], "atoms_Å": ["Zn 1.61 0.16 1.34 held", "O 1.61 1.97 1.00 held", "Zn 12.90 2.58 1.82 held", "O 12.90 4.54 1.96 held", "Zn -0.00 5.18 3.88 held", "O 0.00 1.94 3.77 held", "Zn 1.62 2.56 4.68 held", "O 1.61 4.53 4.76 held", "Zn 1.61 5.15 6.66", "O 1.62 1.93 6.60", "Zn 0.02 2.52 7.61", "O 0.01 4.51 7.63", "Zn 0.00 5.09 9.54", "O 12.93 1.91 9.51", "Zn 1.68 2.62 10.43", "O 1.62 4.54 10.52", "Zn 4.83 0.16 1.34 held", "O 4.84 1.97 1.00 held", "Zn 3.22 2.58 1.82 held", "O 3.22 4.54 1.96 held", "Zn 3.22 5.18 3.88 held", "O 3.23 1.94 3.77 held", "Zn 4.84 2.56 4.68 held", "O 4.84 4.53 4.76 held", "Zn 4.83 5.14 6.67", "O 4.82 1.93 6.58", "Zn 3.22 2.54 7.59", "O 3.22 4.53 7.62", "Zn 3.22 5.13 9.53", "O 3.25 1.93 9.49", "Zn 4.87 2.63 10.44", "O 4.84 4.54 10.47", "Zn 8.06 0.16 1.34 held", "O 8.06 1.97 1.00 held", "Zn 6.45 2.58 1.82 held", "O 6.45 4.54 1.96 held", "Zn 6.45 5.18 3.88 held", "O 6.45 1.94 3.77 held", "Zn 8.07 2.56 4.68 held", "O 8.06 4.53 4.76 held", "Zn 8.06 5.15 6.66", "O 8.06 1.94 6.59", "Zn 6.42 2.55 7.52", "O 6.45 4.54 7.62", "Zn 6.46 5.14 9.55", "O 6.45 1.93 9.43", "Zn 8.08 2.75 10.00", "O 8.08 4.56 10.50", "Zn 11.28 0.16 1.34 held", "O 11.29 1.97 1.00 held", "Zn 9.68 2.58 1.82 held", "O 9.67 4.54 1.96 held", "Zn 9.68 5.18 3.88 held", "O 9.68 1.94 3.77 held", "Zn 11.29 2.56 4.68 held", "O 11.29 4.53 4.76 held", "Zn 11.31 5.14 6.66", "O 11.33 1.93 6.58", "Zn 9.71 2.54 7.50", "O 9.68 4.52 7.59", "Zn 9.68 5.11 9.51", "O 9.71 1.91 9.41", "Zn 11.30 2.57 10.42", "O 11.28 4.50 10.48", "N 10.92 1.38 12.15", "C 9.64 1.75 12.80", "C 9.80 3.10 13.50", "C 10.66 3.00 14.76", "C 11.02 4.35 15.38", "C 11.79 4.21 16.69", "C 12.17 5.55 17.32", "C 12.89 5.40 18.66", "C 13.26 6.74 19.29", "C 13.97 6.60 20.64", "C 14.35 7.93 21.27", "C 15.06 7.80 22.61", "C 15.44 9.14 23.24", "C 16.15 9.00 24.59", "C 16.53 10.35 25.21", "C 17.23 10.21 26.56", "C 17.61 11.54 27.20", "C 18.30 11.40 28.55", "C 18.68 12.74 29.18", "H 11.62 1.31 12.90", "H 10.92 0.44 11.66", "H 9.32 0.97 13.52", "H 8.86 1.79 12.02", "H 10.26 3.80 12.77", "H 8.81 3.52 13.75", "H 11.60 2.46 14.55", "H 10.13 2.38 15.51", "H 10.11 4.94 15.54", "H 11.63 4.92 14.65", "H 12.71 3.61 16.52", "H 11.18 3.63 17.41", "H 11.25 6.16 17.46", "H 12.80 6.12 16.61", "H 13.80 4.79 18.52", "H 12.25 4.83 19.36", "H 13.91 7.31 18.59", "H 12.35 7.35 19.42", "H 13.33 6.03 21.34", "H 14.88 5.98 20.51", "H 15.00 8.50 20.57", "H 13.44 8.55 21.39", "H 14.41 7.24 23.31", "H 15.97 7.18 22.49", "H 14.53 9.76 23.36", "H 16.09 9.70 22.54", "H 17.06 8.38 24.47", "H 15.49 8.45 25.29", "H 15.62 10.97 25.33", "H 17.18 10.91 24.51", "H 16.57 9.65 27.26", "H 18.14 9.58 26.44", "H 16.70 12.17 27.31", "H 18.27 12.10 26.51", "H 17.64 10.84 29.24", "H 19.21 10.77 28.44", "H 17.79 13.36 29.37", "H 19.35 13.31 28.52", "H 19.21 12.60 30.14", "N 4.78 1.45 12.13", "C 5.75 1.46 13.25", "C 5.97 2.86 13.84", "C 6.66 2.78 15.20", "C 6.99 4.14 15.82", "C 7.71 4.03 17.17", "C 8.07 5.38 17.78", "C 8.79 5.27 19.12", "C 9.18 6.62 19.72", "C 9.89 6.50 21.07", "C 10.28 7.86 21.67", "C 10.98 7.74 23.03", "C 11.37 9.09 23.63", "C 12.06 8.97 24.99", "C 12.44 10.32 25.60", "C 13.12 10.20 26.96", "C 13.50 11.54 27.58", "C 14.17 11.42 28.95", "C 14.56 12.77 29.55", "H 4.78 0.50 11.65", "H 3.84 1.61 12.50", "H 6.70 1.05 12.87", "H 5.40 0.78 14.05", "H 6.55 3.48 13.13", "H 4.99 3.36 13.95", "H 7.60 2.19 15.11", "H 6.02 2.20 15.90", "H 6.05 4.72 15.95", "H 7.61 4.73 15.12", "H 8.63 3.42 17.05", "H 7.07 3.46 17.88", "H 7.15 5.99 17.90", "H 8.70 5.94 17.07", "H 9.70 4.65 19.00", "H 8.15 4.72 19.84", "H 9.82 7.17 19.01", "H 8.27 7.24 19.84", "H 9.24 5.96 21.78", "H 10.80 5.88 20.95", "H 10.93 8.40 20.96", "H 9.37 8.48 21.78", "H 10.32 7.20 23.73", "H 11.89 7.11 22.92", "H 10.46 9.72 23.73", "H 12.03 9.63 22.92", "H 12.97 8.35 24.89", "H 11.40 8.43 25.69", "H 11.53 10.95 25.69", "H 13.11 10.87 24.90", "H 12.45 9.65 27.65", "H 14.03 9.57 26.86", "H 12.60 12.18 27.67", "H 14.18 12.09 26.89", "H 13.49 10.89 29.64", "H 15.07 10.78 28.86", "H 13.67 13.40 29.70", "H 15.24 13.32 28.88", "H 15.06 12.65 30.53", "N 1.27 1.45 12.17", "C 1.68 1.49 13.59", "C 1.96 2.89 14.12", "C 2.57 2.83 15.53", "C 2.93 4.19 16.13", "C 3.60 4.08 17.50", "C 3.98 5.43 18.11", "C 4.68 5.30 19.47", "C 5.07 6.65 20.08", "C 5.78 6.53 21.43", "C 6.17 7.88 22.03", "C 6.88 7.76 23.38", "C 7.26 9.11 23.99", "C 7.97 8.99 25.34", "C 8.35 10.34 25.95", "C 9.04 10.22 27.31", "C 9.42 11.56 27.93", "C 10.04 11.44 29.32", "C 10.40 12.79 29.93", "H 1.42 0.49 11.72", "H 0.27 1.64 12.10", "H 2.59 0.86 13.69", "H 0.92 0.99 14.23", "H 2.65 3.41 13.43", "H 1.03 3.48 14.12", "H 3.48 2.20 15.50", "H 1.87 2.31 16.21", "H 2.02 4.82 16.21", "H 3.61 4.73 15.44", "H 4.50 3.45 17.41", "H 2.93 3.54 18.20", "H 3.08 6.05 18.22", "H 4.64 5.97 17.41", "H 5.59 4.67 19.36", "H 4.02 4.76 20.17", "H 5.72 7.20 19.37", "H 4.16 7.27 20.20", "H 5.13 5.98 22.14", "H 6.69 5.90 21.31", "H 6.82 8.42 21.32", "H 5.27 8.50 22.14", "H 6.22 7.21 24.09", "H 7.78 7.13 23.27", "H 6.35 9.74 24.10", "H 7.92 9.66 23.28", "H 8.88 8.37 25.23", "H 7.31 8.45 26.05", "H 7.44 10.97 26.05", "H 9.01 10.89 25.25", "H 8.38 9.67 28.00", "H 9.95 9.59 27.21", "H 8.51 12.20 27.99", "H 10.11 12.10 27.26", "H 9.34 10.91 29.99", "H 10.94 10.80 29.26", "H 9.51 13.43 30.04", "H 11.11 13.34 29.28", "H 10.87 12.68 30.92"]}, "run_times": ["rev-vdW-DF2 relaxation of a molecule in VASP, with the learned potential PET-MAD-S choosing the steps, 2 runs (58 atoms): 467 to 495 s each on 32 vCPUs (AMD EPYC).", "single points of a molecule in VASP, in rev-vdW-DF2, optB88-vdW, BEEF-vdW (58 atoms): 461 s on 32 vCPUs (AMD EPYC).", "single points of a molecule in VASP, in r²SCAN+rVV10 (58 atoms): 605 s on 32 vCPUs (AMD EPYC).", "search over packings with the learned potential PET-MAD-S and D3, 12 runs (68 to 238 atoms): 185 to 3,015 s each on 32 vCPUs (AMD EPYC, Intel Xeon).", "rev-vdW-DF2 relaxation in VASP, with the learned potential PET-MAD-S choosing the steps, 13 runs (64 to 238 atoms): 624 to 4,710 s each on 32 vCPUs (AMD EPYC).", "single points in VASP, in rev-vdW-DF2, optB88-vdW, BEEF-vdW, 4 runs (64 to 238 atoms): 614 to 1,990 s each on 32 vCPUs (AMD EPYC, Intel Xeon).", "single points in VASP, in r²SCAN+rVV10, 6 runs (32 to 238 atoms): 680 to 3,948 s each on 32 vCPUs (AMD EPYC).", "single points in VASP, in rev-vdW-DF2, with spin, 3 runs (90 to 238 atoms): 705 to 2,055 s each on 32 vCPUs (AMD EPYC, Intel Xeon).", "rev-vdW-DF2 relaxation in VASP, with the learned potential PET-MAD-S choosing the steps, 6 runs (32 to 48 atoms): 457 to 976 s each on 16 vCPUs (AMD EPYC).", "single points in VASP, in rev-vdW-DF2, optB88-vdW, BEEF-vdW, 2 runs (32 to 48 atoms): 965 to 1,411 s each on 16 vCPUs (AMD EPYC).", "search over packings with the learned potential PET-MAD-S and D3, 6 runs (42 to 90 atoms): 218 to 591 s each on 16 vCPUs (AMD EPYC)."]}